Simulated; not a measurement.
{"material": "amorphous La₅₁Al₃₆Si₁₃ oxide", "family": "silicate, aluminate and oxynitride glasses", "design": {"Al": 36, "Mg": 0, "Sr": 0, "La": 51, "Y": 0, "Sc": 0, "Ta": 0, "Ti": 0, "nitrogen": 0}, "nominal_atomic_percent": {"La": 19.88, "Al": 14.04, "Si": 5.07, "O": 61.01}, "method": "One small cell of this glass, which a learned potential quenched from the melt. r²SCAN in the DFT code relaxed the atoms without spin, in a cell whose volume the potential had set, and HSE06 was run on the result. A gap lies between a cell's highest filled and lowest empty levels at Γ, so tail and defect states count. The formation energy is from the elements' crystals and O₂ and N₂ molecules, with no correction. The quench is many orders of magnitude faster than any real melt's, and the glass has no hydrogen or pores, so a deposited film may be denser or lighter. This composition may crystallise or unmix when it is really melted.", "check_against_measurements": "None of these values has been checked against measurements.", "atoms_in_the_cell": {"Al": 11, "La": 17, "O": 50, "Si": 4}, "shows_crystalline_order": false, "formation_energy_ev_per_atom": -3.415, "r2scan_gap_ev": 4.033, "hse06_gap_ev": 5.083, "relaxation": {"converged": true, "steps": 8, "energy_change_ev": -0.106, "largest_force_left_ev_per_angstrom": 0.032}, "structure_from_the_learned_potential": {"cubic_cell_side_angstrom": 10.697, "positions_angstrom": {"Al": [[8.397, 5.541, 1.976], [5.694, 9.228, 8.222], [8.717, 7.759, 3.73], [6.47, 10.436, 3.079], [5.959, 2.743, 4.548], [9.594, 2.49, 2.574], [9.762, 2.784, 7.311], [1.328, 1.073, 5.276], [7.045, 5.717, 4.613], [9.881, 5.8, 6.065], [10.112, 10.313, 3.297]], "La": [[4.583, 7.589, 3.091], [6.7, 3.653, 7.506], [3.599, 3.291, 9.876], [8.281, 10.622, 5.891], [2.407, 1.543, 2.179], [6.108, 6.448, 10.302], [4.709, 10.083, 0.372], [1.112, 8.369, 1.125], [1.202, 5.269, 2.81], [1.528, 8.256, 5.357], [2.912, 6.72, 8.983], [1.906, 0.196, 8.739], [2.53, 3.899, 6.375], [10.309, 5.408, 9.495], [8.592, 9.96, 10.591], [6.719, 2.632, 0.964], [4.31, 0.533, 6.172]], "O": [[2.079, 7.678, 3.173], [4.18, 10.046, 8.623], [4.327, 7.612, 0.561], [6.588, 8.945, 9.71], [6.339, 10.161, 6.932], [7.085, 6.324, 2.937], [7.057, 4.039, 4.976], [1.025, 0.128, 3.782], [4.041, 8.55, 5.397], [9.972, 9.643, 1.703], [6.224, 2.809, 9.51], [0.664, 5.559, 5.149], [5.056, 2.793, 6.079], [9.998, 2.97, 9.102], [9.649, 6.689, 2.543], [9.319, 4.493, 7.101], [5.654, 6.491, 5.33], [6.343, 1.009, 4.35], [5.207, 7.612, 7.717], [5.297, 4.778, 1.142], [9.156, 1.071, 3.556], [5.12, 3.086, 3.048], [3.07, 2.084, 7.912], [2.711, 2.021, 4.763], [9.863, 7.996, 9.747], [3.729, 5.373, 3.419], [10.356, 0.449, 9.637], [1.333, 2.197, 10.636], [8.483, 3.85, 2.452], [9.405, 1.948, 0.828], [8.547, 6.546, 5.126], [0.528, 3.034, 2.788], [4.356, 1.664, 0.671], [7.441, 9.058, 3.655], [1.776, 4.815, 8.489], [8.26, 1.947, 7.034], [1.236, 6.197, 0.29], [1.319, 8.539, 8.319], [2.917, 3.809, 1.613], [10.296, 6.935, 7.363], [4.727, 5.207, 8.941], [8.206, 5.512, 0.22], [9.557, 9.508, 7.532], [4.81, 9.881, 2.775], [0.384, 2.148, 6.343], [3.193, 6.415, 6.546], [1.975, 10.468, 6.291], [6.928, 0.259, 1.427], [9.924, 8.93, 4.418], [2.339, 10.19, 0.479]], "Si": [[10.375, 8.33, 8.226], [10.478, 1.933, 10.285], [4.565, 7.253, 6.252], [4.291, 4.308, 2.336]]}}, "structure_relaxed_by_dft": {"cubic_cell_side_angstrom": 10.697, "positions_angstrom": {"Al": [[8.378, 5.561, 1.975], [5.694, 9.214, 8.21], [8.711, 7.792, 3.726], [6.458, 10.452, 3.075], [5.97, 2.749, 4.563], [9.602, 2.509, 2.584], [9.768, 2.792, 7.302], [1.33, 1.071, 5.282], [7.032, 5.707, 4.593], [9.858, 5.833, 6.065], [10.111, 10.342, 3.285]], "La": [[4.6, 7.624, 3.093], [6.686, 3.641, 7.556], [3.626, 3.287, 9.907], [8.294, 10.639, 5.893], [2.401, 1.519, 2.178], [6.114, 6.469, 10.296], [4.71, 10.082, 0.348], [1.067, 8.376, 1.085], [1.221, 5.267, 2.803], [1.514, 8.249, 5.316], [2.926, 6.693, 8.989], [1.895, 0.189, 8.737], [2.579, 3.861, 6.409], [10.306, 5.409, 9.516], [8.568, 10.018, 10.586], [6.716, 2.634, 0.983], [4.313, 0.499, 6.165]], "O": [[2.078, 7.693, 3.15], [4.177, 10.039, 8.578], [4.38, 7.611, 0.598], [6.583, 8.952, 9.702], [6.351, 10.105, 6.894], [7.017, 6.283, 2.911], [7.063, 4.04, 4.994], [1.02, 0.146, 3.781], [4.031, 8.524, 5.419], [9.958, 9.686, 1.69], [6.241, 2.73, 9.528], [0.636, 5.695, 5.123], [5.071, 2.781, 6.096], [10.009, 3.001, 9.097], [9.608, 6.738, 2.522], [9.322, 4.495, 7.073], [5.653, 6.476, 5.345], [6.356, 1.013, 4.364], [5.204, 7.59, 7.729], [5.258, 4.708, 1.082], [9.157, 1.091, 3.567], [5.13, 3.103, 3.064], [3.102, 2.09, 7.906], [2.725, 2.006, 4.789], [9.802, 8.034, 9.769], [3.748, 5.391, 3.383], [10.331, 0.477, 9.596], [1.34, 2.18, 10.611], [8.508, 3.877, 2.456], [9.424, 1.971, 0.824], [8.521, 6.562, 5.11], [0.538, 3.029, 2.812], [4.355, 1.66, 0.687], [7.404, 9.048, 3.627], [1.811, 4.801, 8.497], [8.269, 1.939, 7.06], [1.212, 6.164, 0.291], [1.313, 8.489, 8.447], [2.901, 3.79, 1.652], [10.256, 6.921, 7.423], [4.805, 5.144, 8.914], [8.2, 5.517, 0.214], [9.658, 9.515, 7.475], [4.792, 9.913, 2.774], [0.395, 2.14, 6.359], [3.209, 6.375, 6.559], [1.968, 10.453, 6.293], [6.922, 0.255, 1.417], [9.91, 8.961, 4.411], [2.343, 10.163, 0.446]], "Si": [[10.373, 8.33, 8.261], [10.478, 1.944, 10.268], [4.565, 7.23, 6.265], [4.291, 4.3, 2.329]]}}, "run_times": ["a learned potential's quench at 7 K/ps in LAMMPS, 4 melts to a run, 4 runs (400 to 403 atoms): 2,199 to 4,272 s each on 4 vCPUs (Intel Xeon).", "a learned potential's quench of 6 small cells in LAMMPS (82 atoms): 133 s on 4 vCPUs (Intel Xeon).", "r²SCAN relaxation, 6 runs (77 to 82 atoms): 45 to 78 s each on 16 vCPUs (AMD EPYC, Intel Xeon).", "r²SCAN single point, 6 runs (77 to 82 atoms): 6 to 12 s each on 16 vCPUs (AMD EPYC, Intel Xeon).", "HSE06 single point, 6 runs (77 to 82 atoms): 13 to 36 s each on 16 vCPUs (AMD EPYC, Intel Xeon)."]}